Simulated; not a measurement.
{"formula": "(H3O)2HfF6", "space_group": "C2/c", "property": "orbital make-up of the electronic states", "method": {"name": "r²SCAN+rVV10, with Löwdin's projections of the states", "program": "our DFT code", "known_error": "In our tests on 61 crystals, our DFT code and VASP agreed within 0.05 eV on a centre and 1 point on a share nine times in ten, but another choice of orbitals often changes a share by 10 to 60% of itself, and typically moves a centre by 0.1 eV, or by 0.3 for an early metal's d and 0.7 for a metal's p."}, "notes": ["Our DFT code projects the states on free atoms' orbitals, made orthogonal by Löwdin's method, and our own script averages over energy, so counts and shares are approximate.", "A shell's centre is the mean energy of the middle 80% of its filled states, over all its element's atoms, and its marks are the means around their 10% and 90% points. Its count includes its share of the bonds, so a formally empty shell has one too.", "What a shell has below the lowest energy that is counted, as in the 2s bands of N, O and F, is left out, so its count can be short.", "Energies are from the valence-band top, and states are counted down to −12 eV. A shell may have gaps between its marks, so its centre is a mean and needn't be a level. Weight in a distant band can pull a mark far out, and the centre too.", "The shares of the highest filled and the lowest empty state are means over any states that are degenerate with them. Those within 0.3 eV can differ, since a flatter band nearby can outweigh that state.", "The rest of the states lies in shells that aren't named, such as most elements' outer s, or in no orbital, as between the atoms. Most metals' empty p shells aren't projected on, so their neighbours' counts and shares take in part of that weight.", "These states are calculated without spin–orbit coupling, which would split Hf 5d.", "The remaining notes are on the crystal's structure and ground state.", "The gap in r²SCAN+rVV10 is typically 20 to 30% too narrow, by our tests."], "values": {"filled_shells": {"Hf 5d": {"electrons_per_atom": 1.4, "centre_eV": -2.79, "lower_mark_eV": -3.7, "upper_mark_eV": -1.4}, "O 2p": {"electrons_per_atom": 5.0, "centre_eV": -3.87, "lower_mark_eV": -6.6, "upper_mark_eV": -0.5}, "H 1s": {"electrons_per_atom": 0.4, "centre_eV": -6.36, "lower_mark_eV": -6.7, "upper_mark_eV": -4.5}, "F 2p": {"electrons_per_atom": 5.6, "centre_eV": -1.49, "lower_mark_eV": -3.3, "upper_mark_eV": -0.3}}, "shares_within_0.3_eV_of_the_valence_band_top_percent": {"F 2p": 85, "O 2p": 14, "the rest": 1}, "shares_within_0.3_eV_of_the_conduction_band_bottom_percent": {"Hf 5d": 80, "F 2p": 14, "H 1s": 1, "the rest": 5}, "shares_of_the_highest_filled_state_percent": {"F 2p": 91, "O 2p": 8}, "shares_of_the_lowest_empty_state_percent": {"Hf 5d": 89, "F 2p": 10, "the rest": 1}}, "structure": {"cell": {"a": 6.882, "b": 12.464, "c": 6.616, "beta": 109.41}, "sites": [["Hf", "4e", 0, 0.0497, 0.25], ["O", "8f", 0.0689, 0.323, 0.0014], ["H", "8f", 0.0847, 0.3194, 0.5726], ["H", "8f", 0.1159, 0.2692, 0.121], ["H", "8f", 0.116, 0.3983, 0.0559], ["F", "8f", 0.0072, 0.091, 0.5563], ["F", "8f", 0.1873, 0.1895, 0.3047], ["F", "8f", 0.2028, 0.5008, 0.1411]], "relaxed_in": "r²SCAN+rVV10", "starting_structure": "a guess, made by putting other elements into another crystal's structure, and relaxing or resizing it with learned potentials"}, "ground_state": {"method": "r²SCAN+rVV10", "program": "our DFT code", "energy_above_hull_meV_per_atom": 0, "magnetic_order": "none"}, "run_times": {"this_property": ["Our DFT code, r²SCAN+rVV10 single point with density of states (30 atoms, 100 k-points, 900-point k-mesh for the density of states): 82 s on 16 vCPUs (Intel Xeon)."]}}